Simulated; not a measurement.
{"material": "P4/mmm CoPt(001) on P6₃mc ZnO(11-20)", "family": "metals on semiconductors and insulators", "design": {"substrate": "ZnO", "film": "CoPt", "fit": 1}, "method": "One abrupt interface between two stoichiometric slabs in vacuum, at 0 K, with the film strained to the substrate. Indices are on the axes of each space group's standard setting. Each crystal was relaxed beforehand in r²SCAN+rVV10 in VASP. The learned potential PET-MAD ranked its faces and endings, and with D3 chose the arrangement, and but for magnetic metals and some other magnets set the film's thinning and inner displacements and each slab's far face, which DFT holds as they are. r²SCAN+rVV10 in our DFT code (PAW, 480 eV, dipole correction) relaxed up to 6 Å on each side of the interface, and the same atoms of each slab alone, for up to three pairs of endings. The values are those of the pair with the highest work of separation less the cost of its two cuts, which is the potential's less what the bare slabs gain in DFT. Band edges are those of the unstrained bulk crystals in HSE06, plus any spin–orbit shift from r²SCAN in VASP, lined up by the atoms' potentials in each slab's middle, and followed to the interface along any field there.", "check_against_measurements": {"summary": "The barriers were compared with published measurements on 249 pairs, whatever face was measured and with a pair's two barriers related by its measured gap, and were 0.45 eV off for electrons and 0.53 for holes (root mean square), with the largest misses on wide gaps. Their differences between two substrates under one metal beat predicting none, though for electrons only narrowly without the gaps of over 5 eV, but those between two metals on one substrate didn't: they were 0.44 eV off against 0.38, though 70% of those measured at 0.2 eV or more had the right sign. The works were compared with those of 62 pairs, mostly from liquid drops on ceramics or glass and then raised by 28% (the median by which the solid metals' calculated surface energies exceed their liquids' measured surface tensions), and were 0.76 J/m² too high on average, most of all on nitrides, SiC and diamond, and their differences were worse than predicting none (1.04 against 0.54 J/m²). The dipole is unchecked. Where two metals' barriers were calculated to differ by 0.65 eV or more, the measured difference was typically a third of that, so a ranking of metals is the calculation's, and may not hold in real contacts. The 25 electron barriers that were calculated at 0.6 eV or less, with 1.5 eV or more for holes, were 0.5 eV too low on average. About a fifth of the library was added after this comparison: most of its magnets, ordered alloys and semimetals, every crystal of over 24 atoms, and those with Pr, Nd or a noble gas. Eleven electron barriers with those metals, seven of them Cr's, were then 0.77 eV off, or 0.43 without Cr on BN, which was 2.2 eV too low. Three more were stopped unfinished.", "properties": {"electron barrier": {"bar": "missed, with an error in a change of substrate of 0.63 eV, against a bar of 0.40 and 1.31 for predicting no change", "least_change_taken_as_resolved": "0.65 eV"}, "hole barrier": {"bar": "missed, with an error in a change of substrate of 0.80 eV, against a bar of 0.40 and 1.71 for predicting no change", "least_change_taken_as_resolved": "0.8 eV"}}, "failed": {"a barrier's change between two metals on one substrate": "an error of 0.44 eV, against a bar of 0.40 and 0.38 for predicting no change", "work of separation": "an error in a change of 1.04 J/m², against a bar of 0.45 and 0.54 for predicting no change"}}, "known_limit": "Against measurements of liquid metals on crystals with a gap, this method's works of separation did worse than predicting no change. They are those of ideal, clean faces, and can be many times the measured ones, above all on diamond, SiC and nitrides.", "warnings": ["Nothing tests how far the two crystals would react in time, or whether this interface could be grown. Other faces, endings or oxygen contents can give very different values."], "caution": "Some of these results are doubtful; see the notes after them.", "substrate": {"formula": "ZnO", "space_group": "P6_3mc", "lattice_lengths_A": [3.232, 3.232, 5.202], "face": "(11-20)", "cells_in_the_ending": 1, "outer_planes_before_relaxing": "Zn₂O₂, Zn₂O₂ at 1.6 Å", "on_the_relaxed_bare_face": "each element's outermost atom lies at a depth of 0.0 Å for O and 0.2 Å for Zn", "hse06_gap_eV": 2.52, "r2scan_rvv10_gap_without_spin_orbit_coupling_eV": 1.19, "spin_orbit_coupling_included": true, "bare_ionisation_energy_eV": 7.19, "bare_electron_affinity_eV": 4.67}, "film": {"formula": "CoPt", "space_group": "P4/mmm", "lattice_lengths_A": [2.672, 2.672, 3.711], "face": "(001)", "cells_in_the_ending": 1, "outer_planes_before_relaxing": "Co, Pt at 1.9 Å", "on_the_relaxed_bare_face": "each element's outermost atom lies at a depth of 0.0 Å for Co and 1.8 Å for Pt", "note": "The lattice lengths are the unstrained crystal's, and the bare levels the strained film's.", "bare_work_function_eV": 4.42}, "fit": "4 cells of CoPt(001) on 1 of ZnO(11-20), with [010] along [0001], in 29.1 Å² and 88 atoms; the film is strained by +4.8% and −2.7% in the plane and −1.2% along its normal", "values": {"electron_barrier_eV": 0.2, "hole_barrier_eV": 2.32, "work_of_separation_J_per_m2": 1.99, "shortest_distance_across_A": 2.03, "interface_dipole_eV": -0.45}, "standard_errors": {"electron_barrier_eV": 0.2, "hole_barrier_eV": 0.2, "interface_dipole_eV": 0.2}, "definitions": {"electron_barrier_eV": "The substrate's conduction edge less the Fermi level.", "hole_barrier_eV": "The Fermi level less the substrate's valence edge.", "work_of_separation_J_per_m2": "The energy to part the interface into two relaxed slabs, with the film still strained.", "shortest_distance_across_A": "The shortest distance between an atom of the substrate and one of the film.", "interface_dipole_eV": "How far joining raises the film's levels against the substrate's, from where a common vacuum level puts them.", "standard_errors": "Rough allowances for tied endings, a field in a slab, charge in r²SCAN's bands or a semimetal's gap on the k-mesh. They aren't statistical, and leave out the method's own error."}, "search": ["the learned potential PET-MAD, with D3's dispersion, relaxed 32 placings of 2 pairs of endings, and has a work of separation of 2.54 J/m² for this one", "ZnO ends, before relaxing and in one cell of its face, in Zn₂O₂, Zn₂O₂ at 1.6 Å", "CoPt ends, before relaxing and in one cell of its face, in Co, Pt at 1.9 Å", "the potential has no spin, and was given Ni in place of Co", "in the search, ferromagnetic CoPt kept its bulk's structure throughout"], "other_endings": ["in the same DFT with CoPt ending in Pt, Co at 1.9 Å, which ranks 0.39 J/m² behind: electron barrier 0.32 eV, hole barrier 2.20 eV, dipole +0.26 eV and work of separation 1.52 J/m², with a bare work function of 5.25 eV for CoPt and Pt–O nearest across (its joined cell's furthest atom, of Zn, moved 0.11 Å; less sure, for charge in r²SCAN's own bands)"], "bonding": "shortest distance across 2.03 Å (Co–O, the film's atom first); contacts within 1.17 times their covalent radii and 0.7 Å of both atoms' shortest: Co–O 10.3 per nm² at 2.03–2.06 Å, Co–Zn 24.0 per nm² at 2.42–2.73 Å", "structure": {"cell_A": [[5.202, 0.0, 0.0], [0.0, 5.598, 0.0], [0.0, 0.0, 50.4]], "symbols": "Zn Zn O O Zn Zn O O Zn Zn O O Zn Zn O O Zn Zn O O Zn Zn O O Zn Zn O O Zn Zn O O Zn Zn O O Zn Zn O O Zn Zn O O Zn Zn O O Zn Zn O O Zn Zn O O Pt Co Pt Co Pt Co Pt Co Pt Co Pt Co Pt Co Pt Co Pt Co Pt Co Pt Co Pt Co Pt Co Pt Co Pt Co Pt Co", "substrate_atoms": 56, "positions_from_the_learned_potential_A": [[5.06, 0.71, 7.72], [2.47, 4.9, 7.72], [3.24, 0.98, 7.47], [0.64, 4.63, 7.47], [5.2, 3.69, 9.04], [2.6, 1.91, 9.04], [3.23, 3.76, 9.09], [0.63, 1.84, 9.09], [5.19, 0.92, 10.72], [2.59, 4.68, 10.72], [3.22, 0.95, 10.69], [0.62, 4.65, 10.69], [0.0, 3.73, 12.31], [2.6, 1.87, 12.31], [3.23, 3.73, 12.31], [0.63, 1.87, 12.31], [0.0, 0.93, 13.93], [2.6, 4.66, 13.93], [3.23, 0.93, 13.93], [0.63, 4.66, 13.93], [0.0, 3.73, 15.54], [2.6, 1.87, 15.54], [3.23, 3.73, 15.54], [0.63, 1.87, 15.54], [0.0, 0.93, 17.16], [2.6, 4.66, 17.16], [3.23, 0.93, 17.16], [0.63, 4.66, 17.16], [0.0, 3.73, 18.78], [2.6, 1.87, 18.78], [3.23, 3.73, 18.78], [0.63, 1.87, 18.78], [0.0, 0.93, 20.39], [2.6, 4.66, 20.39], [3.23, 0.93, 20.39], [0.63, 4.66, 20.39], [0.0, 3.73, 22.01], [2.6, 1.87, 22.01], [3.23, 3.73, 22.01], [0.63, 1.87, 22.01], [0.0, 0.95, 23.63], [2.59, 4.66, 23.6], [3.23, 0.92, 23.6], [0.62, 4.68, 23.63], [5.16, 3.75, 25.22], [2.59, 1.83, 25.19], [3.2, 3.69, 25.19], [0.62, 1.89, 25.27], [0.01, 1.03, 26.9], [2.53, 4.56, 26.81], [3.26, 0.79, 26.73], [0.6, 4.72, 26.81], [5.01, 4.3, 28.51], [2.62, 1.57, 28.35], [3.27, 3.46, 28.25], [0.7, 1.57, 28.72], [4.8, 1.57, 42.93], [3.5, 2.97, 41.09], [4.8, 1.57, 39.26], [3.5, 2.97, 37.43], [4.8, 1.57, 35.59], [3.5, 2.97, 33.76], [4.8, 1.57, 31.92], [3.5, 2.97, 30.09], [2.2, 1.57, 42.93], [0.9, 2.97, 41.09], [2.2, 1.57, 39.26], [0.9, 2.97, 37.43], [2.2, 1.57, 35.59], [0.9, 2.97, 33.76], [2.2, 1.57, 31.92], [0.9, 2.97, 30.09], [4.8, 4.37, 42.93], [3.5, 0.17, 41.09], [4.8, 4.37, 39.26], [3.5, 0.17, 37.43], [4.8, 4.37, 35.59], [3.5, 0.17, 33.76], [4.8, 4.37, 31.92], [3.5, 0.17, 30.09], [2.2, 4.37, 42.93], [0.9, 0.17, 41.09], [2.2, 4.37, 39.26], [0.9, 0.17, 37.43], [2.2, 4.37, 35.59], [0.9, 0.17, 33.76], [2.2, 4.37, 31.92], [0.9, 0.17, 30.09]], "relaxed_positions_A": [[5.06, 0.71, 7.72], [2.47, 4.9, 7.72], [3.24, 0.98, 7.47], [0.64, 4.63, 7.47], [5.2, 3.69, 9.04], [2.6, 1.91, 9.04], [3.23, 3.76, 9.09], [0.63, 1.84, 9.09], [5.19, 0.92, 10.72], [2.59, 4.68, 10.72], [3.22, 0.95, 10.69], [0.62, 4.65, 10.69], [0.0, 3.73, 12.31], [2.6, 1.87, 12.31], [3.23, 3.73, 12.31], [0.63, 1.87, 12.31], [0.0, 0.93, 13.93], [2.6, 4.66, 13.93], [3.23, 0.93, 13.93], [0.63, 4.66, 13.93], [0.0, 3.73, 15.54], [2.6, 1.87, 15.54], [3.23, 3.73, 15.54], [0.63, 1.87, 15.54], [0.0, 0.93, 17.16], [2.6, 4.66, 17.16], [3.23, 0.93, 17.16], [0.63, 4.66, 17.16], [0.0, 3.73, 18.78], [2.6, 1.87, 18.78], [3.23, 3.73, 18.78], [0.63, 1.87, 18.78], [0.0, 0.93, 20.39], [2.6, 4.66, 20.39], [3.23, 0.93, 20.39], [0.63, 4.66, 20.39], [0.0, 3.73, 22.01], [2.6, 1.87, 22.01], [3.23, 3.73, 22.01], [0.63, 1.87, 22.01], [-0.01, 0.95, 23.63], [2.58, 4.66, 23.61], [3.22, 0.91, 23.6], [0.61, 4.68, 23.62], [5.15, 3.75, 25.22], [2.58, 1.82, 25.21], [3.19, 3.68, 25.19], [0.61, 1.89, 25.26], [-0.01, 1.05, 26.9], [2.53, 4.53, 26.84], [3.24, 0.78, 26.75], [0.58, 4.72, 26.81], [5.0, 4.26, 28.49], [2.67, 1.53, 28.43], [3.25, 3.42, 28.26], [0.71, 1.66, 28.66], [4.88, 1.59, 43.04], [3.58, 2.99, 41.21], [4.88, 1.59, 39.37], [3.58, 2.99, 37.54], [4.88, 1.59, 35.7], [3.59, 3.0, 33.85], [4.89, 1.58, 32.03], [3.56, 3.02, 30.24], [2.28, 1.59, 43.04], [0.98, 2.99, 41.21], [2.28, 1.59, 39.37], [0.98, 2.99, 37.54], [2.28, 1.59, 35.7], [1.0, 2.96, 33.87], [2.29, 1.6, 32.02], [0.96, 3.01, 30.19], [4.88, 4.39, 43.04], [3.58, 0.19, 41.21], [4.88, 4.39, 39.37], [3.58, 0.19, 37.54], [4.88, 4.39, 35.7], [3.59, 0.18, 33.87], [4.89, 4.37, 32.04], [3.6, 0.14, 30.26], [2.28, 4.39, 43.04], [0.98, 0.19, 41.21], [2.28, 4.39, 39.37], [0.98, 0.19, 37.54], [2.28, 4.39, 35.7], [0.98, 0.21, 33.87], [2.27, 4.42, 32.02], [0.95, 0.24, 30.11]], "largest_force_eV_per_A": 0.075}, "notes_on_the_results": {"warnings": ["The Fermi level has reached r²SCAN's own conduction band, whose carriers hold it back, so the barriers are less sure. The edges are read just behind the relaxed atoms."]}, "run_times": ["structure search with the learned potential PET-MAD and D3 (88 atoms): 175 s on 16 vCPUs (AMD EPYC).", "r²SCAN+rVV10 potentials and edges of a bulk crystal in our DFT code (4 atoms): 4 s on 16 vCPUs (AMD EPYC).", "HSE06 band edges of a bulk crystal in our DFT code (4 atoms): 13 s on 16 vCPUs (Intel Xeon).", "r²SCAN+rVV10 relaxation of a slab in our DFT code, 5 runs (32 to 88 atoms): 21 to 2,910 s each on 16 vCPUs (AMD EPYC, Intel Xeon).", "r²SCAN+rVV10 single point of a slab in our DFT code, 5 runs (32 to 88 atoms): 58 to 2,498 s each on 16 vCPUs (AMD EPYC, Intel Xeon)."]}